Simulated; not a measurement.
{"formula": "Ba3Al(BO3)3", "space_group": "R-3", "property": "lattice thermal conductivity", "of": {"temperature_K": 300}, "method": {"name": "the phonons' Boltzmann equation with three-phonon, four-phonon and isotope scattering, and wave-like tunnelling between branches, on forces from r²SCAN", "program": "The DFT code, phono3py 4.13 and FourPhonon 1.3, with our own scripts for the force constants", "known_error": "In our test of r²SCAN near 300 K on 44 crystals that are bonded in three dimensions, it lay typically 13% above single crystals' measured values and 50% above polycrystals', and one in ten was off by a factor of 2."}, "notes": ["The crystal is taken as perfectly ordered, and any mixing of its elements on one kind of site, as in a solid solution, would usually lower the conductivity, and greatly if their masses differ widely.", "The conductivity is a mean over directions, for the perfect lattice as it is at 0 K, whether or not that survives to this temperature.", "The force constants were fitted to the forces in 48 randomly displaced supercells, with Born charges found by perturbation theory with r²SCAN.", "The strongest bonds set the cubic forces' share, which says little of a loosely held atom.", "The carriers' medians are weighted by the heat that each mode carries, and that of the free path needn't be the product of the other two. These medians follow whichever modes still carry the heat, so more scattering can raise them.", "Branches are counted from the lowest at each wavevector.", "The phonons' mesh has 135 wavevectors, and a listed mode's share of the heat is that of all its equivalent wavevectors together. The modes nearest Γ also stand for the longer waves that the mesh misses, so their shares, and those of the lowest frequencies, depend on the mesh.", "Tunnelling between branches is in the conductivity, and is left out of the shares of the heat and of the medians.", "Wavevectors q are in the reciprocal axes of the conventional cell.", "The remaining notes are on the crystal's structure and ground state.", "The gap in r²SCAN is typically 20 to 30% too narrow, by our tests."], "values": {"conductivity_W_per_m_K": 3.2, "conductivity_by_axis_W_per_m_K": {"a": 2.8, "b": 2.8, "c": 4.1}, "isotopically_pure_conductivity_W_per_m_K": 3.2, "conductivity_in_100_nm_grains_W_per_m_K": 2.2, "conductivity_by_axis_within_one_100_nm_grain_W_per_m_K": {"a": 1.9, "b": 1.9, "c": 2.8}, "frequency_below_which_heat_is_carried_in_100_nm_grains_cm-1": {"50%": 54, "90%": 196}, "percent_of_heat_by_the_lowest_three_branches_in_100_nm_grains": 71, "lattice_thermal_diffusivity_mm2_per_s": 1.5, "isochoric_heat_capacity_MJ_per_m3_K": 2.16, "heat_carriers": {"median_free_path_nm": 50, "median_speed_km_per_s": 3.0, "median_lifetime_ps": 14, "percent_of_heat_capacity_that_carries_half_the_heat": 0.55}, "frequency_below_which_heat_is_carried_cm-1": {"50%": 54, "90%": 150}, "percent_of_heat_by_frequency_cm-1": {"0 to 50": 46, "50 to 75": 36, "75 to 100": 5, "100 to 125": 3, "125 to 150": 1, "150 to 175": 1, "175 to 200": 2, "200 to 225": 1, "225 to 250": 1, "over 250": 4}, "percent_of_heat_by_branch": {"1": 26, "2": 25, "3": 30, "4": 1, "5": 1, "6": 1, "7 to 96": 16}, "modes_that_carry_the_most_heat": [{"branch": 3, "at": "q = (1/3, 0, 0)", "equivalent_wavevectors": 6, "frequency_cm-1": 54, "speed_km_per_s": 4.8, "lifetime_ps": 16, "percent_of_heat": 11.7}, {"branch": 3, "at": "q = (0, 0, 1/5)", "equivalent_wavevectors": 2, "frequency_cm-1": 47, "speed_km_per_s": 5.7, "lifetime_ps": 38, "percent_of_heat": 8.9}, {"branch": 1, "at": "q = (1/3, 0, 0)", "equivalent_wavevectors": 6, "frequency_cm-1": 27, "speed_km_per_s": 2.7, "lifetime_ps": 26, "percent_of_heat": 5.8}, {"branch": 2, "at": "q = (1/3, 0, 0)", "equivalent_wavevectors": 6, "frequency_cm-1": 34, "speed_km_per_s": 3.2, "lifetime_ps": 17, "percent_of_heat": 5.6}, {"branch": 3, "at": "q = (1/3, 0, 1/5)", "equivalent_wavevectors": 6, "frequency_cm-1": 68, "speed_km_per_s": 4.2, "lifetime_ps": 12, "percent_of_heat": 5.2}, {"branch": 1, "at": "q = (0, 1/3, 1/5)", "equivalent_wavevectors": 6, "frequency_cm-1": 37, "speed_km_per_s": 3.0, "lifetime_ps": 22, "percent_of_heat": 4.8}, {"branch": 2, "at": "q = (0, 1/3, 1/5)", "equivalent_wavevectors": 6, "frequency_cm-1": 40, "speed_km_per_s": 2.8, "lifetime_ps": 23, "percent_of_heat": 4.3}, {"branch": 3, "at": "q = (0, 1/3, 1/5)", "equivalent_wavevectors": 6, "frequency_cm-1": 67, "speed_km_per_s": 4.2, "lifetime_ps": 9.0, "percent_of_heat": 3.9}], "heat_capacity_weighted_anharmonic_linewidth_percent_of_frequency": 1.9, "cubic_forces_at_classical_thermal_displacements_percent_of_harmonic": 13, "four_phonon_percent_of_heat_carrying_phonons_scattering": 5, "tunnelling_percent_of_conductivity": 10}, "structure": {"cell": {"a": 12.593, "c": 9.005}, "sites": [["Ba", "18f", 0.0377, 0.4717, 0.3012], ["Al", "3a", 0, 0, 0], ["Al", "3b", 0, 0, 0.5], ["B", "18f", 0.051, 0.173, 0.2333], ["O", "18f", 0.0153, 0.2562, 0.1935], ["O", "18f", 0.0268, 0.8914, 0.1315], ["O", "18f", 0.044, 0.1422, 0.3821]], "relaxed_in": "r²SCAN", "starting_structure": "a guess, made by putting other elements into another crystal's structure, and relaxing or resizing it with learned potentials"}, "ground_state": {"method": "r²SCAN", "program": "dft", "energy_above_hull_meV_per_atom": 2, "magnetic_order": "none"}, "notes_on_the_results": {"notes": ["The conductivity would be 5% higher without four-phonon scattering, and unchanged in the relaxation-time approximation.", "Our own correction for the longest sound waves, which phono3py's mesh samples poorly, gives 21% of the conductivity.", "The grains' walls are taken to scatter every phonon. The conductivity in grains includes 0.32 W/(m K) of tunnelling, which was calculated again with the walls' scattering added to the modes' widths. The values by axis within one grain include tunnelling.", "Tunnelling isn't calculated again for the mean values without four-phonon scattering and with one isotope of each element, but is held at 0.32 W/(m K).", "By the fitted force constants, the lowest optical mode at Γ is 86 cm⁻¹, moving the atoms mostly perpendicular to c, with 98% of its kinetic energy on Ba; and the lowest mode of the waves that double the cell, at q = (1/2, 0, 1/2), is 55 cm⁻¹, with 82% of its kinetic energy on Ba and 13% on O. A mode can be low because its atoms are heavy, so these shares needn't show which atom is held most loosely.", "A separate calculation of its harmonic spectrum, by frozen waves, found no imaginary mode at its own wavevectors."]}, "run_times": {"this_property": ["Drawing of randomly displaced supercells: 3 s on 4 vCPUs (AMD EPYC).", "r²SCAN single point, 50 runs: from 8 s (128 atoms, 2 k-points) to 48 s (160 atoms, 2×2×2 k-mesh) on 16 vCPUs (AMD EPYC), summing to 14 min.", "r²SCAN single point, 2 runs (96 atoms, 2 k-points): 20 to 21 s each on 4 vCPUs (AMD EPYC).", "r²SCAN DFPT permittivity and Born charges with their ground state (32 atoms, 3×3×3 k-mesh, further k-points of its own for the field's response): 15 s on 16 vCPUs (AMD EPYC).", "phono3py and FourPhonon, phonon Boltzmann transport with three-phonon scattering and randomly sampled four-phonon processes, after a fit of force constants to given forces (32 atoms, 135 three-phonon q-points): 5.1 min on 16 vCPUs (Intel Xeon).", "Together these used 5.1 vCPU-hours."]}}